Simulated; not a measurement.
{"formula": "YVSn", "space_group": "P4/nmm", "property": "magnetocrystalline anisotropy and orbital moments", "method": {"name": "r²SCAN with spin–orbit coupling, in the projected form, by second variation, summed by tetrahedra", "program": "dft", "known_error": "On 20 ferromagnetic metals in our tests, given their measured structures and orders, it had the measured easy direction for 16 and the anisotropy constant within a factor of two for 10, but another order can reverse its sign. r²SCAN has no unique form for spins that can tilt. On 60 random magnets with small cells, in the DFT code but with smearing, older PAW data and coarser k-meshes, the spin–orbit part in its multicollinear form, which we trust less, differed from the projected form's by a median of 21%, and had the other sign for 6. In the projected form, second variation came within 10% of self-consistent runs for 56 of the 58 of those that had both."}, "notes": ["In the calculated order, spins are opposed in all of the V–V pairs at 2.99 Å and in none at 4.23 Å. The real crystal's pattern can be another.", "The anisotropy is for 0 K, and includes the dipolar energy. We haven't tested the orbital moments against measurements.", "The remaining notes are on the crystal's structure and ground state.", "r²SCAN can give a metal moments that are too large, or that the real one lacks, and can choose the wrong order.", "r²SCAN's large moments on V made several metals' volumes over 5% too large in our tests."], "structure": {"origin_choice": 2, "cell": {"a": 4.231, "c": 7.834}, "sites": [["Y", "2c", 0.25, 0.25, 0.3424], ["V", "2a", 0.75, 0.25, 0], ["Sn", "2c", 0.25, 0.25, 0.7582]], "relaxed_in": "r²SCAN", "starting_structure": "a guess, made by putting other elements into a known structure and scaling its cell"}, "values": {"anisotropy_constant_MJ_per_m3": 0.61, "anisotropy_energy_meV_per_magnetic_atom": 0.27, "easy_axis": "c", "direction_is_clear_of_the_k_point_error": true, "orbital_moments_μB": {"spins along c": {"V": -0.042}, "spins along a": {"V": -0.043}}}, "ground_state": {"method": "r²SCAN", "program": "dft", "energy_above_hull_meV_per_atom": 112, "magnetic_order": "antiferromagnetic"}, "notes_on_the_results": {"notes": ["Spin–orbit coupling is added to the collinear state by second variation. In r²SCAN the spin moments within atomic spheres are V ±2.20 μB.", "The easy axis is c. Spins at right angles to it, along a, cost 0.266 meV per magnetic atom more, so K = 0.61 MJ/m³, to within about 0.04 from the k-points and how they are summed.", "In meV per magnetic atom, the energy along a less that along c is made of +0.225 from spin–orbit coupling in second variation with smearing, +0.017 from removing the smearing and +0.024 from the dipolar fields between the atoms (without a sample's shape). Half the change in each element's spin–orbit energy is Y −0.029, V +0.046, Sn +0.205. That splits what two elements cause together equally between them, and would add up to the first part if second order were exact.", "Orbital moments are means over a site's atoms, projected on orthogonalised (Löwdin) atomic orbitals, in second variation, and positive where parallel to the atom's spin.", "The dipolar part is summed over the spin density of the run without spin–orbit coupling. It leaves out each atom's field on itself, taking an atom to be all the points that lie nearest to it. With touching spheres as the atoms, it would be +0.027 meV per magnetic atom, in place of +0.024.", "In its projected form, r²SCAN sees the spin density only along the direction that is being tested, so a tilt of the spins away from that direction has no exchange field.", "The finest k-mesh has 3,240 points. The directions' energies are summed on it by tetrahedra, which have no smearing but converge more slowly with the k-mesh. The density, the spin and orbital moments and the elements' shares have a Gaussian smearing of 0.1 eV. The PAW data and the cutoff, of 429 eV, are the defaults of the DFT code."]}, "run_times": {"this_property": ["r²SCAN single point (6 atoms, 405 k-points, spin-polarised): 22 s on 4 vCPUs (Intel Xeon).", "NumPy and SciPy, dipolar sum over the spin density: 3 s on 4 vCPUs (Intel Xeon).", "r²SCAN single point with force-theorem magnetic anisotropy, continued from the converged state (6 atoms, 405 k-points, 3,240-point k-mesh for the non-self-consistent bands, spin-polarised): 2.8 min on 4 vCPUs (Intel Xeon).", "Together these used 13 vCPU-minutes."]}}